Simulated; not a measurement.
{"series": "Adsorption of the radicals CH3, NH2, OH and F on bare GaN(10-10)", "what_changes": "the element", "about": "These values are gathered from the members' own records, and the series may have further members that aren't given here. A pair of members is compared in the methods that have both. The methods disagree on it if two put it in opposite orders, each by more than any stated margin, and it's otherwise too close to tell if one is within that margin. Signs are counted likewise. A percentage is null where the mean size is within the margin. Agreement between methods doesn't show that they're right.", "quantities": [{"quantity": "adsorption energy, in eV", "methods_and_checks": ["Plane-wave PAW DFT, with one adsorbate in a periodic slab's cell. A learned potential proposed the poses, r²SCAN+rVV10 relaxed the best, and the other functionals took its lowest structure, which they relaxed again on metals and left as it was elsewhere, so another form may be lower in them. Each value is for the lowest structure found in which the adsorbate stays whole, counted from the clean slab and the free adsorbate, and is negative for binding. A member that reacted in every start, or in effect in its lowest structure, is missing. Reactions weren't searched for and no barrier was calculated, so a member with no remark on a lower product may be only metastable too. Members can also differ in their cell, as each one's coverage shows, and unlike surfaces in their slab's thickness and in how fully they're ended."], "members": [{"member": "NH2", "note": "1.0 per nm²; N bonded to the surface's Ga at 2.01 Å; its class is unchecked against measurements", "r²SCAN+rVV10": -2.2, "rev-vdW-DF2": -2.15, "RPBE-D3": -1.98, "HSE06-D3": -2.11, "ωB97M-V": -2.11}, {"member": "OH", "note": "1.0 per nm²; O bonded to the surface's Ga at 1.79 Å; its class is unchecked against measurements", "r²SCAN+rVV10": -2.91, "rev-vdW-DF2": -2.81, "RPBE-D3": -2.64, "HSE06-D3": -2.77, "ωB97M-V": -2.78}, {"member": "F", "note": "1.0 per nm²; F bonded to the surface's Ga at 1.76 Å; its class is unchecked against measurements", "r²SCAN+rVV10": -3.96, "rev-vdW-DF2": -3.88, "RPBE-D3": -3.65, "HSE06-D3": -3.74, "ωB97M-V": -3.75}], "agreement": {"margin": 0.05, "all methods": {"on_each_member's_sign": {"agree": 3, "disagree": 0}, "on_each_pair's_order": {"agree": 3, "disagree": 0}}, "rev-vdW-DF2 against r²SCAN+rVV10": {"on_each_member's_sign": {"agree": 3, "disagree": 0}, "on_each_pair's_order": {"agree": 3, "disagree": 0}, "mean_difference": 0.0767, "mean_absolute_difference_as_percent_of_the_mean_size": 2.5, "mean_absolute_difference_in_changes_between_members_as_percent_of_their_mean_size": 2.8}, "RPBE-D3 against r²SCAN+rVV10": {"on_each_member's_sign": {"agree": 3, "disagree": 0}, "on_each_pair's_order": {"agree": 3, "disagree": 0}, "mean_difference": 0.267, "mean_absolute_difference_as_percent_of_the_mean_size": 8.8, "mean_absolute_difference_in_changes_between_members_as_percent_of_their_mean_size": 5.1}, "HSE06-D3 against r²SCAN+rVV10": {"on_each_member's_sign": {"agree": 3, "disagree": 0}, "on_each_pair's_order": {"agree": 3, "disagree": 0}, "mean_difference": 0.15, "mean_absolute_difference_as_percent_of_the_mean_size": 5.0, "mean_absolute_difference_in_changes_between_members_as_percent_of_their_mean_size": 7.4}, "ωB97M-V against r²SCAN+rVV10": {"on_each_member's_sign": {"agree": 3, "disagree": 0}, "on_each_pair's_order": {"agree": 3, "disagree": 0}, "mean_difference": 0.143, "mean_absolute_difference_as_percent_of_the_mean_size": 4.7, "mean_absolute_difference_in_changes_between_members_as_percent_of_their_mean_size": 6.8}}}]}